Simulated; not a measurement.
{"title": "Ordered monolayers of R–SO₃H (R = octyl) on bare anatase TiO₂(101)", "method": "Plane-wave PAW DFT in VASP 6.6.1, at 0 K with no vibrations. rev-vdW-DF2 relaxed the structures, and r²SCAN+rVV10, optB88-vdW and BEEF-vdW are single points on those. The three vdW-DFs use VASP's recommended PAW datasets at 500 eV, and r²SCAN+rVV10 harder ones at 600 eV. The single points have real-space projectors, a dipole correction and on a metal a finer mesh of k-points than the relaxations. Smearing is Gaussian, of 0.15 eV on a metal and otherwise 0.03, and energies are extrapolated to none. At each density, rigid molecules with extended chains were packed from random starts, the learned potential PET-MAD-S with D3 relaxed and varied the best of those, and DFT relaxed the lowest few. The free molecule is the lowest of up to four conformers, with its chain extended. A second search on the potential began from the lowest arrangements of the heads and their protons that it had found with ethyl tails.", "known_errors": "This kind of calculation missed our marks against measured monolayers, each of which was compared at its measured density, or else at the one with the lowest energy per molecule. For 33 layers the change of work function was off by 0.5 to 0.6 eV (69 to 87%, by the functional), mostly too negative, which is about as poor as guessing one value. Only 8 of those were measured from a clean face, and there rev-vdW-DF2 was off by 0.4 eV (56%). The tilts of 22 were off by 23° (109%), mostly too large. The thicknesses of 13 were off by 18%, and the densities of 18 by 19%, both mostly too small. The energies are unchecked. A second, harder search of 55 random layers found a packing over 0.1 eV lower for 3 of them, by up to 0.3 eV (16%). It moved their changes of work function, which depend strongly on the packing, by about 0.14 eV (12%) on average, and by up to 1.6 eV. Finer k-points moved 16 layers' energies by at most 0.02 eV (0.3% on average). The layer is a perfect crystal with at most three molecules in its cell, on a flat face. So small a cell can space the heads unevenly, which overstates a layer's crowding. A real layer has disordered chains, domains and pinholes, and may rebuild the face, as thiolates do on Cu, Ag and Au by binding adatoms. The search started from the stated form of the head, with acidic protons free to move, so another form may be lower. No barrier to forming the layer, or to its falling apart, was calculated. The energies leave out the entropy that a gas loses on binding, and any solvent, so they don't by themselves say which density forms. ", "face": {"name": "bare anatase TiO₂(101)", "made": "The slab was cut from the bulk crystal, with 4 corrugated layers, of which the lowest is held. Its back is bare and relaxed. It keeps the lattice constants of r²SCAN+rVV10, and was relaxed again in each layer's own cell."}, "molecule": {"formula": "C₈H₁₈O₃S", "smiles": "OS(=O)(=O)CCCCCCCC", "R": "octyl"}, "equation": "R–SO₃H → RSO₃* + H*", "notation": "* marks what is on the face, and a negative energy is downhill from the clean face and the gas. The H* is on one of the face's anions. A tilt is from the face's normal, and the thickness runs from the clean face's highest atom to each molecule's highest, both other than H, and is averaged over the cell's molecules. The change of work function is that of the vacuum level over the face, against that under the slab. It leaves out band bending.", "layers": [{"molecules_per_nm²": 5.17, "area_per_molecule_Å²": 19.3, "molecules_in_the_cell": 2, "k_points": "3×3", "energy_of_the_equation_per_molecule_eV": {"rev-vdW-DF2": -2.02, "r²SCAN+rVV10": -2.22, "optB88-vdW": -2.45, "BEEF-vdW": -1.43}, "energy_per_area_in_rev-vdW-DF2_eV_per_nm²": -10.4, "change_of_work_function_eV": {"rev-vdW-DF2": -0.91, "r²SCAN+rVV10": -0.81, "optB88-vdW": -0.9, "BEEF-vdW": -0.81}, "tilt_of_each_tail_degrees": [21, 23], "thickness_Å": 12.1, "gauche_bonds_within_the_cell's_tails": 0, "each_molecule's_bonds_to_the_face_Å": ["O–Ti 1.92", "O–Ti 2.03"], "packings_relaxed_with_the_potential": 476, "DFT's_other_packings_above_it_eV_per_molecule": [0.0]}, {"molecules_per_nm²": 3.45, "area_per_molecule_Å²": 29.0, "molecules_in_the_cell": 2, "k_points": "2×3", "energy_of_the_equation_per_molecule_eV": {"rev-vdW-DF2": -2.35, "r²SCAN+rVV10": -2.57, "optB88-vdW": -2.77, "BEEF-vdW": -1.9}, "energy_per_area_in_rev-vdW-DF2_eV_per_nm²": -8.1, "change_of_work_function_eV": {"rev-vdW-DF2": -0.85, "r²SCAN+rVV10": -0.8, "optB88-vdW": -0.84, "BEEF-vdW": -0.75}, "tilt_of_each_tail_degrees": [58, 43], "thickness_Å": 8.9, "gauche_bonds_within_the_cell's_tails": 0, "each_molecule's_bonds_to_the_face_Å": ["O–Ti 2.04", "O–Ti 2.06, O–Ti 2.08"], "packings_relaxed_with_the_potential": 476, "DFT's_other_packings_above_it_eV_per_molecule": [0.08, 0.16]}, {"molecules_per_nm²": 2.58, "area_per_molecule_Å²": 38.7, "molecules_in_the_cell": 1, "k_points": "3×3", "energy_of_the_equation_per_molecule_eV": {"rev-vdW-DF2": -2.4, "r²SCAN+rVV10": -2.69, "optB88-vdW": -2.84, "BEEF-vdW": -1.92}, "energy_per_area_in_rev-vdW-DF2_eV_per_nm²": -6.2, "change_of_work_function_eV": {"rev-vdW-DF2": -0.2, "r²SCAN+rVV10": -0.15, "optB88-vdW": -0.19, "BEEF-vdW": -0.13}, "tilt_of_each_tail_degrees": [62], "thickness_Å": 7.0, "gauche_bonds_within_the_cell's_tails": 0, "each_molecule's_bonds_to_the_face_Å": ["O–Ti 2.09, O–Ti 2.09"], "packings_relaxed_with_the_potential": 240, "DFT's_other_packings_above_it_eV_per_molecule": [0.02, 0.06]}], "between_the_densities": {"molecules_per_nm²_with_the_lowest_energy_per_molecule": {"rev-vdW-DF2": 2.58, "r²SCAN+rVV10": 2.58, "optB88-vdW": 2.58, "BEEF-vdW": 2.58}, "one_density_is_within_0.05_eV_of_the_lowest_in_every_method": true, "energy_of_each_added_molecule_eV": {"from 2.58 to 3.45 per nm²": {"rev-vdW-DF2": -2.2, "r²SCAN+rVV10": -2.2, "optB88-vdW": -2.6, "BEEF-vdW": -1.9}, "from 3.45 to 5.17 per nm²": {"rev-vdW-DF2": -1.4, "r²SCAN+rVV10": -1.5, "optB88-vdW": -1.8, "BEEF-vdW": -0.5}}, "note": "An added molecule's energy is a small difference between two layers, which magnifies their errors several times."}, "structure_of_one_layer": {"molecules_per_nm²": 5.17, "cell_Å": [[1.888, 5.124, 0.0], [-7.55, 0.0, 0.0], [0.0, 0.0, 48.0]], "atoms_Å": ["O -3.78 1.53 1.00 held", "Ti -3.78 3.12 1.88 held", "O -5.66 3.63 1.66 held", "O -3.78 5.08 2.40 held", "Ti -3.78 0.34 2.41 held", "O -3.78 2.17 3.38 held", "O -5.67 5.04 4.49", "Ti -0.00 1.64 5.32", "O -5.67 2.07 5.40", "O -0.00 3.57 5.99", "Ti -5.67 3.93 6.10", "O 0.01 0.64 6.89", "O -5.66 3.56 8.06", "Ti -0.00 0.24 8.81", "O -5.67 0.64 8.96", "O -0.00 2.12 9.56", "Ti -5.67 2.48 9.74", "O -5.69 4.34 10.43", "O -5.68 2.18 11.65", "Ti -5.66 4.03 12.33", "O 0.00 4.43 12.50", "O -0.01 0.73 13.21", "Ti -5.67 1.10 13.37", "O -5.65 2.94 13.97", "O -0.00 1.53 1.00 held", "Ti -0.00 3.12 1.88 held", "O -1.89 3.63 1.66 held", "O -0.00 5.08 2.40 held", "Ti -0.00 0.34 2.41 held", "O -0.00 2.17 3.38 held", "O -1.89 5.04 4.48", "Ti -3.78 1.66 5.32", "O -1.89 2.07 5.40", "O -3.78 3.57 5.99", "Ti -1.89 3.93 6.08", "O -3.79 0.64 6.89", "O -1.90 3.57 8.05", "Ti -3.78 0.27 8.80", "O -1.89 0.66 8.92", "O -3.78 2.12 9.56", "Ti -1.89 2.50 9.66", "O -1.87 4.34 10.40", "O -1.89 2.18 11.62", "Ti -1.89 4.08 12.31", "O -3.79 4.44 12.44", "O -3.77 0.76 13.09", "Ti -1.88 1.18 13.25", "O -1.90 3.00 13.92", "O -4.40 1.82 16.88", "S -5.59 1.02 16.66", "O -6.86 1.66 16.93", "O -5.58 0.49 15.19", "C -5.49 -0.45 17.66", "C -5.56 -0.09 19.14", "C -5.52 -1.36 20.01", "C -5.59 -1.07 21.51", "C -5.55 -2.33 22.36", "C -5.61 -2.07 23.87", "C -5.58 -3.35 24.70", "C -5.62 -3.09 26.21", "H -6.32 -1.09 17.35", "H -4.55 -0.96 17.39", "H -6.50 0.47 19.35", "H -4.73 0.58 19.42", "H -4.60 -1.92 19.78", "H -6.35 -2.03 19.72", "H -6.51 -0.50 21.73", "H -4.75 -0.41 21.79", "H -4.64 -2.91 22.13", "H -6.40 -2.99 22.07", "H -4.76 -1.42 24.16", "H -6.53 -1.49 24.10", "H -6.44 -3.99 24.41", "H -4.68 -3.92 24.45", "H -5.61 -4.03 26.78", "H -4.76 -2.49 26.53", "H -6.53 -2.53 26.49", "O -2.00 0.81 15.24", "S -1.81 -0.32 16.22", "O -2.93 -1.27 16.12", "O -0.49 -0.91 16.05", "C -1.87 0.33 17.88", "C -1.76 -0.84 18.85", "C -1.82 -0.43 20.33", "C -1.75 -1.67 21.23", "C -1.82 -1.39 22.73", "C -1.79 -2.66 23.57", "C -1.84 -2.42 25.07", "C -1.83 -3.72 25.88", "H -1.03 1.03 17.94", "H -2.82 0.88 17.95", "H -0.82 -1.39 18.66", "H -2.56 -1.57 18.65", "H -2.75 0.13 20.53", "H -0.98 0.25 20.57", "H -0.83 -2.24 21.00", "H -2.59 -2.35 20.95", "H -2.74 -0.82 22.95", "H -0.98 -0.73 23.02", "H -2.64 -3.31 23.27", "H -0.88 -3.24 23.32", "H -0.98 -1.79 25.37", "H -2.74 -1.83 25.32", "H -1.86 -3.53 26.97", "H -2.71 -4.34 25.63", "H -0.93 -4.32 25.67", "H -5.81 3.40 14.88", "H -1.60 3.31 14.85"]}, "run_times": ["rev-vdW-DF2 relaxation of a molecule in VASP, with the learned potential PET-MAD-S choosing the steps, 2 runs (30 atoms): 287 to 395 s each on 32 vCPUs (AMD EPYC).", "single points of a molecule in VASP, in rev-vdW-DF2, optB88-vdW, BEEF-vdW (30 atoms): 355 s on 32 vCPUs (AMD EPYC).", "single points of a molecule in VASP, in r²SCAN+rVV10 (30 atoms): 346 s on 32 vCPUs (AMD EPYC).", "search over packings with the learned potential PET-MAD-S and D3, 12 runs (72 to 132 atoms): 642 to 1,887 s each on 32 vCPUs (AMD EPYC, Intel Xeon).", "rev-vdW-DF2 relaxation in VASP, with the learned potential PET-MAD-S choosing the steps, 11 runs (72 to 132 atoms): 538 to 4,463 s each on 32 vCPUs (AMD EPYC, Intel Xeon).", "rev-vdW-DF2 relaxation in VASP, with the learned potential PET-MAD-S choosing the steps, 3 runs (48 atoms): 897 to 5,595 s each on 16 vCPUs (AMD EPYC).", "single points in VASP, in rev-vdW-DF2, optB88-vdW, BEEF-vdW, 4 runs (72 to 132 atoms): 626 to 966 s each on 32 vCPUs (AMD EPYC).", "single points in VASP, in r²SCAN+rVV10, 5 runs (48 to 132 atoms): 847 to 2,337 s each on 32 vCPUs (AMD EPYC).", "single points in VASP, in rev-vdW-DF2, with spin, 3 runs (78 to 132 atoms): 804 to 1,597 s each on 32 vCPUs (AMD EPYC).", "single points in VASP, in rev-vdW-DF2, optB88-vdW, BEEF-vdW (48 atoms): 981 s on 16 vCPUs (AMD EPYC).", "search over packings with the learned potential PET-MAD-S and D3, 6 runs (60 to 78 atoms): 236 to 606 s each on 16 vCPUs (AMD EPYC, Intel Xeon)."]}